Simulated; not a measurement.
{"series": "Local modes of H_i in Hf₀.₅Zr₀.₅O₂ in hafnia's polar orthorhombic form, with Hf and Zr in alternate (001) planes, by charge", "what_changes": "the charge", "about": "These values are gathered from the members' own records, and the series may have further members that aren't given here. A pair of members is compared in the methods that have both. The methods disagree on it if two put it in opposite orders, each by more than any stated margin, and it's otherwise too close to tell if one is within that margin. Signs are counted likewise. A percentage is null where the mean size is within the margin. Agreement between methods doesn't show that they're right.", "quantities": [{"quantity": "the harmonic wavenumber of the highest local vibrational mode of the defect's light atoms and their neighbours, in cm⁻¹", "methods_and_checks": ["Plane-wave PAW DFT in VASP, by finite displacements, in cells of 64 to 224 sites. Each method relaxes the defect itself, on one fixed lattice. A mode counts as local only outside the host's phonon bands, so a defect with none may still vibrate faster than one whose mode lies in a gap between them. Another method's value is for the mode that is highest in r²SCAN, though it may not be that method's own highest. It's r²SCAN's value times their ratio, which may be from a smaller cell or fewer k-points. A small v is a vacancy. For modes of H, r²SCAN passed a check against 43 measured lines, mostly stretches, in Si, Ge, III–V and II–VI compounds and oxides. Taking the anharmonic fundamental where one is given, it was 3.3% off on average and 12% at worst, and its changes between defects in one host were 15% off, with the right sign in all 61 that were over 3%. Ten of those stretches have only a harmonic value, which was 5% too high on average. With the same anharmonic shifts, HSE06 was about 4% off (mostly too high), PBEsol 6% (mostly too low) and RPBE 3%."], "members": [{"member": "-1", "note": "In r²SCAN it lies 100% above the host's phonon bands. The light atom with the largest share is H (98%), which is nearest to Zr at 1.94 Å and Hf at 2.01 Å.", "r²SCAN": 1564.0, "HSE06": 1563.0, "PBEsol": 1503.0, "RPBE": 1553.0}, {"member": "+1", "note": "In r²SCAN it lies 355% above the host's phonon bands. The light atom with the largest share is H (94%), which is nearest to O at 0.97 Å and Zr at 2.43 Å.", "r²SCAN": 3567.0, "HSE06": 3643.0, "PBEsol": 3357.0, "RPBE": 3474.0}], "agreement": {"margin": 10.0, "all methods": {"on_each_member's_sign": {"agree": 2, "disagree": 0}, "on_each_pair's_order": {"agree": 1, "disagree": 0}}, "HSE06 against r²SCAN": {"on_each_member's_sign": {"agree": 2, "disagree": 0}, "on_each_pair's_order": {"agree": 1, "disagree": 0}, "mean_difference": 37.5, "mean_absolute_difference_as_percent_of_the_mean_size": 1.5, "mean_absolute_difference_in_changes_between_members_as_percent_of_their_mean_size": 3.8}, "PBEsol against r²SCAN": {"on_each_member's_sign": {"agree": 2, "disagree": 0}, "on_each_pair's_order": {"agree": 1, "disagree": 0}, "mean_difference": -136.0, "mean_absolute_difference_as_percent_of_the_mean_size": 5.3, "mean_absolute_difference_in_changes_between_members_as_percent_of_their_mean_size": 7.4}, "RPBE against r²SCAN": {"on_each_member's_sign": {"agree": 2, "disagree": 0}, "on_each_pair's_order": {"agree": 1, "disagree": 0}, "mean_difference": -52.0, "mean_absolute_difference_as_percent_of_the_mean_size": 2.0, "mean_absolute_difference_in_changes_between_members_as_percent_of_their_mean_size": 4.1}}}]}